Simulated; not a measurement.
{"material": "Pm-3m LaCd(110) on P6₃/mmc K₃Sb(10-10)", "family": "metals on semiconductors and insulators", "design": {"substrate": "K3Sb", "film": "LaCd", "fit": 1}, "method": "One abrupt interface between two stoichiometric slabs in vacuum, at 0 K, with the film strained to the substrate. Indices are on the axes of each space group's standard setting. Each crystal was relaxed beforehand in r²SCAN+rVV10 in VASP. The learned potential PET-MAD ranked its faces and endings, and with D3 chose the arrangement, and but for magnetic metals and some other magnets set the film's thinning and inner displacements and each slab's far face, which DFT holds as they are. r²SCAN+rVV10 in our DFT code (PAW, 480 eV, dipole correction) relaxed up to 6 Å on each side of the interface, and the same atoms of each slab alone, for up to three pairs of endings. The values are those of the pair with the highest work of separation less the cost of its two cuts, which is the potential's less what the bare slabs gain in DFT. Band edges are those of the unstrained bulk crystals in HSE06, plus any spin–orbit shift from r²SCAN in VASP, lined up by the atoms' potentials in each slab's middle, and followed to the interface along any field there.", "check_against_measurements": {"summary": "The barriers were compared with published measurements on 249 pairs, whatever face was measured and with a pair's two barriers related by its measured gap, and were 0.45 eV off for electrons and 0.53 for holes (root mean square), with the largest misses on wide gaps. Their differences between two substrates under one metal beat predicting none, though for electrons only narrowly without the gaps of over 5 eV, but those between two metals on one substrate didn't: they were 0.44 eV off against 0.38, though 70% of those measured at 0.2 eV or more had the right sign. The works were compared with those of 62 pairs, mostly from liquid drops on ceramics or glass and then raised by 28% (the median by which the solid metals' calculated surface energies exceed their liquids' measured surface tensions), and were 0.76 J/m² too high on average, most of all on nitrides, SiC and diamond, and their differences were worse than predicting none (1.04 against 0.54 J/m²). The dipole is unchecked. Where two metals' barriers were calculated to differ by 0.65 eV or more, the measured difference was typically a third of that, so a ranking of metals is the calculation's, and may not hold in real contacts. The 25 electron barriers that were calculated at 0.6 eV or less, with 1.5 eV or more for holes, were 0.5 eV too low on average. About a fifth of the library was added after this comparison: most of its magnets, ordered alloys and semimetals, every crystal of over 24 atoms, and those with Pr, Nd or a noble gas. Eleven electron barriers with those metals, seven of them Cr's, were then 0.77 eV off, or 0.43 without Cr on BN, which was 2.2 eV too low. Three more were stopped unfinished.", "properties": {"electron barrier": {"bar": "missed, with an error in a change of substrate of 0.63 eV, against a bar of 0.40 and 1.31 for predicting no change", "least_change_taken_as_resolved": "0.65 eV"}, "hole barrier": {"bar": "missed, with an error in a change of substrate of 0.80 eV, against a bar of 0.40 and 1.71 for predicting no change", "least_change_taken_as_resolved": "0.8 eV"}}, "failed": {"a barrier's change between two metals on one substrate": "an error of 0.44 eV, against a bar of 0.40 and 0.38 for predicting no change", "work of separation": "an error in a change of 1.04 J/m², against a bar of 0.45 and 0.54 for predicting no change"}}, "known_limit": "Against measurements of liquid metals on crystals with a gap, this method's works of separation did worse than predicting no change. They are those of ideal, clean faces, and can be many times the measured ones, above all on diamond, SiC and nitrides.", "warnings": ["Nothing tests how far the two crystals would react in time, or whether this interface could be grown. Other faces, endings or oxygen contents can give very different values."], "caution": "Some of these results are doubtful; see the notes after them.", "substrate": {"formula": "K3Sb", "space_group": "P6_3/mmc", "lattice_lengths_A": [6.03, 6.03, 10.693], "face": "(10-10)", "cells_in_the_ending": 1, "outer_planes_before_relaxing": "K, K₂Sb at 1.7 Å (the cut goes through a plane of K₂, and leaves it partly filled, with K)", "on_the_relaxed_bare_face": "each element's outermost atom lies at a depth of 0.0 Å for K and 1.8 Å for Sb", "hse06_gap_eV": 0.87, "r2scan_rvv10_gap_without_spin_orbit_coupling_eV": 0.79, "spin_orbit_coupling_included": true, "bare_ionisation_energy_eV": 2.52, "bare_electron_affinity_eV": 1.65}, "film": {"formula": "LaCd", "space_group": "Pm-3m", "lattice_lengths_A": [3.905, 3.905, 3.905], "face": "(110)", "cells_in_the_ending": 1, "outer_planes_before_relaxing": "LaCd, LaCd at 2.8 Å", "on_the_relaxed_bare_face": "each element's outermost atom lies at a depth of 0.0 Å for La and 0.1 Å for Cd", "note": "The lattice lengths are the unstrained crystal's, and the bare levels the strained film's.", "bare_work_function_eV": 3.28}, "fit": "6 cells of LaCd(110) on 2 of K₃Sb(10-10), with [1-10] along [0001], in 129.0 Å² and 140 atoms; the film is strained by +2.9% and −3.2% in the plane and −0.5% along its normal", "values": {"electron_barrier_eV": -0.38, "hole_barrier_eV": 1.25, "work_of_separation_J_per_m2": 0.64, "shortest_distance_across_A": 3.22, "interface_dipole_eV": 2.01}, "standard_errors": {"electron_barrier_eV": 0.38, "hole_barrier_eV": 0.38, "interface_dipole_eV": 0.38}, "definitions": {"electron_barrier_eV": "The substrate's conduction edge less the Fermi level.", "hole_barrier_eV": "The Fermi level less the substrate's valence edge.", "work_of_separation_J_per_m2": "The energy to part the interface into two relaxed slabs, with the film still strained.", "shortest_distance_across_A": "The shortest distance between an atom of the substrate and one of the film.", "interface_dipole_eV": "How far joining raises the film's levels against the substrate's, from where a common vacuum level puts them.", "standard_errors": "Rough allowances for tied endings, a field in a slab, charge in r²SCAN's bands or a semimetal's gap on the k-mesh. They aren't statistical, and leave out the method's own error."}, "search": ["the learned potential PET-MAD, with D3's dispersion, relaxed 32 placings, and has a work of separation of 0.68 J/m² for this one", "K₃Sb ends, before relaxing and in one cell of its face, in K, K₂Sb at 1.7 Å (the cut goes through a plane of K₂, and leaves it partly filled, with K)", "LaCd ends, before relaxing and in one cell of its face, in LaCd, LaCd at 2.8 Å"], "other_endings": [], "bonding": "shortest distance across 3.22 Å (La–Sb, the film's atom first); contacts within 1.17 times their covalent radii and 0.7 Å of both atoms' shortest: La–Sb 3.1 per nm² at 3.22–3.84 Å, Cd–K 7.0 per nm² at 3.26–3.94 Å, La–K 7.0 per nm² at 3.53–4.40 Å", "structure": {"cell_A": [[0.0, 10.693, 0.0], [-12.06, 0.0, 0.0], [0.0, 0.0, 51.84]], "symbols": "K K K Sb K K Sb K K K K Sb K K Sb K K K K Sb K K Sb K K K K Sb K K Sb K K K K Sb K K Sb K K K K Sb K K Sb K K K K Sb K K Sb K K K K Sb K K Sb K K K K Sb K K Sb K K K K Sb K K Sb K La Cd La Cd La Cd La Cd La Cd La Cd La Cd La Cd La Cd La Cd La Cd La Cd La Cd La Cd La Cd La Cd La Cd La Cd La Cd La Cd La Cd La Cd La Cd La Cd La Cd La Cd La Cd La Cd La Cd La Cd", "substrate_atoms": 80, "positions_from_the_learned_potential_A": [[-3.01, 8.03, 6.6], [-0.0, 4.52, 8.34], [-0.0, 0.82, 8.34], [-12.06, 8.02, 8.43], [-3.02, 6.23, 10.11], [-3.02, 9.8, 10.12], [-3.02, 2.67, 9.93], [-6.03, 8.01, 11.89], [-6.03, 2.67, 11.77], [-3.02, 4.46, 13.58], [-3.02, 0.89, 13.58], [-3.02, 8.02, 13.58], [-6.03, 6.23, 15.32], [-6.03, 9.81, 15.32], [-6.03, 2.67, 15.32], [-3.02, 8.02, 17.06], [-3.02, 2.67, 17.06], [-0.0, 4.46, 18.8], [-0.0, 0.89, 18.8], [-0.0, 8.02, 18.8], [-3.02, 6.23, 20.54], [-3.02, 9.81, 20.54], [-3.02, 2.67, 20.54], [-6.03, 8.02, 22.28], [-6.03, 2.67, 22.28], [-3.02, 4.46, 24.02], [-3.02, 0.89, 24.02], [-3.02, 8.02, 24.02], [-6.03, 6.23, 25.76], [-6.03, 9.81, 25.76], [-6.03, 2.67, 25.76], [-3.04, 8.09, 27.62], [-3.02, 2.64, 27.61], [-10.67, 4.65, 28.23], [-0.11, 1.11, 29.45], [-11.99, 7.87, 29.32], [-2.94, 6.08, 30.69], [-2.58, 9.75, 31.22], [-3.23, 2.55, 31.22], [-6.02, 4.64, 31.76], [-9.04, 8.03, 6.6], [-6.03, 4.52, 8.34], [-6.03, 0.82, 8.34], [-6.03, 8.02, 8.43], [-9.05, 6.23, 10.11], [-9.05, 9.8, 10.12], [-9.05, 2.67, 9.93], [-0.0, 8.01, 11.89], [-0.0, 2.67, 11.77], [-9.05, 4.46, 13.58], [-9.05, 0.89, 13.58], [-9.05, 8.02, 13.58], [-12.06, 6.23, 15.32], [-12.06, 9.81, 15.32], [-12.06, 2.67, 15.32], [-9.05, 8.02, 17.06], [-9.05, 2.67, 17.06], [-6.03, 4.46, 18.8], [-6.03, 0.89, 18.8], [-6.03, 8.02, 18.8], [-9.05, 6.23, 20.54], [-9.05, 9.81, 20.54], [-9.05, 2.67, 20.54], [-12.06, 8.02, 22.28], [-12.06, 2.67, 22.28], [-9.05, 4.46, 24.02], [-9.05, 0.89, 24.02], [-9.05, 8.02, 24.02], [-12.06, 6.23, 25.76], [-12.06, 9.81, 25.76], [-12.06, 2.67, 25.76], [-8.88, 8.12, 27.75], [-8.93, 1.65, 27.41], [-6.32, 4.09, 28.76], [-6.14, 0.48, 30.67], [-5.96, 7.73, 30.06], [-9.08, 6.27, 31.25], [-9.67, 9.95, 31.34], [-9.09, 2.74, 30.69], [-0.1, 4.63, 31.37], [-9.43, 2.43, 45.24], [-11.43, 5.1, 44.96], [-9.43, 5.1, 42.34], [-11.43, 2.43, 42.63], [-9.42, 2.43, 39.71], [-11.43, 5.11, 39.71], [-9.4, 4.97, 37.17], [-11.45, 2.39, 36.65], [-9.35, 2.48, 33.86], [-11.39, 5.04, 34.61], [-9.43, 7.77, 45.24], [-11.43, 10.45, 44.96], [-9.43, 10.45, 42.34], [-11.43, 7.78, 42.63], [-9.42, 7.78, 39.71], [-11.43, 10.45, 39.71], [-9.44, 10.44, 37.05], [-11.48, 7.59, 37.06], [-9.45, 7.82, 34.64], [-11.48, 10.57, 34.39], [-1.38, 2.43, 45.24], [-3.39, 5.1, 44.96], [-1.39, 5.1, 42.34], [-3.39, 2.43, 42.63], [-1.38, 2.43, 39.71], [-3.39, 5.11, 39.71], [-1.49, 5.0, 37.05], [-3.35, 2.27, 36.89], [-1.58, 2.39, 34.03], [-3.49, 5.32, 34.34], [-1.38, 7.77, 45.24], [-3.39, 10.45, 44.96], [-1.39, 10.45, 42.34], [-3.39, 7.78, 42.63], [-1.38, 7.78, 39.71], [-3.39, 10.45, 39.71], [-1.35, 10.35, 37.08], [-3.58, 7.74, 36.68], [-1.27, 7.73, 34.35], [-3.41, 10.21, 34.57], [-5.4, 2.43, 45.24], [-7.41, 5.1, 44.96], [-5.41, 5.1, 42.34], [-7.41, 2.43, 42.63], [-5.4, 2.43, 39.71], [-7.41, 5.11, 39.71], [-5.34, 4.98, 37.02], [-7.4, 2.38, 36.66], [-5.13, 2.26, 34.13], [-7.42, 5.18, 34.62], [-5.4, 7.77, 45.24], [-7.41, 10.45, 44.96], [-5.41, 10.45, 42.34], [-7.41, 7.78, 42.63], [-5.4, 7.78, 39.71], [-7.41, 10.45, 39.71], [-5.45, 10.42, 37.08], [-7.15, 7.67, 36.81], [-5.57, 7.9, 33.61], [-7.41, 10.49, 34.42]], "relaxed_positions_A": [[-3.01, 8.03, 6.6], [-0.0, 4.52, 8.34], [-0.0, 0.82, 8.34], [-12.06, 8.02, 8.43], [-3.02, 6.23, 10.11], [-3.02, 9.8, 10.12], [-3.02, 2.67, 9.93], [-6.03, 8.01, 11.89], [-6.03, 2.67, 11.77], [-3.02, 4.46, 13.58], [-3.02, 0.89, 13.58], [-3.02, 8.02, 13.58], [-6.03, 6.23, 15.32], [-6.03, 9.81, 15.32], [-6.03, 2.67, 15.32], [-3.02, 8.02, 17.06], [-3.02, 2.67, 17.06], [0.0, 4.46, 18.8], [0.0, 0.89, 18.8], [0.0, 8.02, 18.8], [-3.02, 6.23, 20.54], [-3.02, 9.81, 20.54], [-3.02, 2.67, 20.54], [-6.03, 8.02, 22.28], [-6.03, 2.67, 22.28], [-3.02, 4.46, 24.02], [-3.02, 0.89, 24.02], [-3.02, 8.02, 24.02], [-6.03, 6.23, 25.76], [-6.03, 9.81, 25.76], [-6.03, 2.67, 25.76], [-3.08, 8.14, 27.64], [-3.02, 2.65, 27.68], [-10.65, 4.65, 28.25], [-0.12, 1.08, 29.55], [-12.01, 7.88, 29.22], [-2.95, 6.12, 30.71], [-2.53, 9.75, 31.28], [-3.24, 2.55, 31.26], [-6.05, 4.64, 31.71], [-9.04, 8.03, 6.6], [-6.03, 4.52, 8.34], [-6.03, 0.82, 8.34], [-6.03, 8.02, 8.43], [-9.05, 6.23, 10.11], [-9.05, 9.8, 10.12], [-9.05, 2.67, 9.93], [-0.0, 8.01, 11.89], [-0.0, 2.67, 11.77], [-9.05, 4.46, 13.58], [-9.05, 0.89, 13.58], [-9.05, 8.02, 13.58], [-12.06, 6.23, 15.32], [-12.06, 9.81, 15.32], [-12.06, 2.67, 15.32], [-9.05, 8.02, 17.06], [-9.05, 2.67, 17.06], [-6.03, 4.46, 18.8], [-6.03, 0.89, 18.8], [-6.03, 8.02, 18.8], [-9.05, 6.23, 20.54], [-9.05, 9.81, 20.54], [-9.05, 2.67, 20.54], [-12.06, 8.02, 22.28], [-12.06, 2.67, 22.28], [-9.05, 4.46, 24.02], [-9.05, 0.89, 24.02], [-9.05, 8.02, 24.02], [-12.06, 6.23, 25.76], [-12.06, 9.81, 25.76], [-12.06, 2.67, 25.76], [-8.87, 8.15, 27.75], [-8.94, 1.6, 27.44], [-6.32, 4.06, 28.77], [-6.16, 0.42, 30.76], [-5.99, 7.68, 29.86], [-9.11, 6.31, 31.29], [-9.71, 9.91, 31.39], [-9.08, 2.73, 30.67], [-0.13, 4.62, 31.38], [-9.4, 2.44, 45.33], [-11.41, 5.11, 45.06], [-9.4, 5.11, 42.43], [-11.4, 2.44, 42.72], [-9.4, 2.44, 39.8], [-11.41, 5.12, 39.8], [-9.39, 5.08, 37.21], [-11.39, 2.4, 36.66], [-9.32, 2.5, 33.86], [-11.4, 5.02, 34.63], [-9.4, 7.78, 45.33], [-11.41, 10.46, 45.06], [-9.4, 10.46, 42.43], [-11.4, 7.79, 42.72], [-9.4, 7.79, 39.8], [-11.41, 10.46, 39.8], [-9.43, 10.36, 37.07], [-11.49, 7.59, 37.23], [-9.43, 7.81, 34.78], [-11.43, 10.58, 34.43], [-1.36, 2.44, 45.33], [-3.37, 5.11, 45.06], [-1.36, 5.11, 42.43], [-3.36, 2.44, 42.72], [-1.36, 2.44, 39.8], [-3.37, 5.12, 39.8], [-1.5, 5.03, 37.07], [-3.31, 2.23, 37.04], [-1.58, 2.36, 34.11], [-3.44, 5.38, 34.3], [-1.36, 7.78, 45.33], [-3.37, 10.46, 45.06], [-1.36, 10.46, 42.43], [-3.36, 7.79, 42.72], [-1.36, 7.79, 39.8], [-3.37, 10.46, 39.8], [-1.32, 10.34, 37.11], [-3.65, 7.76, 36.69], [-1.21, 7.76, 34.51], [-3.44, 10.21, 34.61], [-5.38, 2.44, 45.33], [-7.39, 5.11, 45.06], [-5.38, 5.11, 42.43], [-7.38, 2.44, 42.72], [-5.38, 2.44, 39.8], [-7.39, 5.12, 39.8], [-5.28, 4.94, 37.04], [-7.49, 2.41, 36.71], [-5.14, 2.33, 34.22], [-7.39, 5.16, 34.64], [-5.38, 7.78, 45.33], [-7.39, 10.46, 45.06], [-5.38, 10.46, 42.43], [-7.38, 7.79, 42.72], [-5.38, 7.79, 39.8], [-7.39, 10.46, 39.8], [-5.49, 10.47, 37.11], [-7.05, 7.63, 36.88], [-5.62, 7.86, 33.68], [-7.41, 10.5, 34.41]], "largest_force_eV_per_A": 0.026}, "notes_on_the_results": {"warnings": ["K₃Sb's bare levels, and so the dipole, are those of its partly filled plane, and may be far from a real surface's. So may the line-up, where the crystals hardly bond.", "The Fermi level has reached r²SCAN's own conduction band, whose carriers hold it back, so the barriers are less sure. The edges are read just behind the relaxed atoms.", "A negative barrier's size isn't reliable, since the edges were corrected after the charge had settled, and the k-mesh misses the band's extremum. It means that there is little or no barrier, and that the other is about the gap.", "The joined cell has rearranged, moving an atom of K in K₃Sb by 2.4 Å, and another search could end elsewhere."]}, "run_times": ["structure search with the learned potential PET-MAD and D3 (140 atoms): 233 s on 16 vCPUs (AMD EPYC).", "r²SCAN+rVV10 potentials and edges of a bulk crystal in our DFT code (8 atoms): 6 s on 16 vCPUs (AMD EPYC).", "HSE06 band edges of a bulk crystal in our DFT code (8 atoms): 23 s on 16 vCPUs (Intel Xeon).", "r²SCAN+rVV10 relaxation of a slab in our DFT code (140 atoms): 5,090 s on 16 vCPUs (Intel Xeon).", "r²SCAN+rVV10 single point of a slab in our DFT code (140 atoms): 2,377 s on 60 vCPUs (Intel Xeon).", "r²SCAN+rVV10 relaxation of a slab in our DFT code, 2 runs (60 to 80 atoms): 151 to 213 s each on 16 vCPUs (Intel Xeon).", "r²SCAN+rVV10 single point of a slab in our DFT code, 2 runs (60 to 80 atoms): 170 to 300 s each on 16 vCPUs (AMD EPYC, Intel Xeon)."]}